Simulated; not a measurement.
{"reaction": "CrO2Cl2 + CH3OH → Cr(OHCH2O)(OH)Cl2", "what": "[3+2] addition in the gas: the H–CH2OH bond of CH3OH splits between two oxo ligands, which reduces the Cr.", "about": "One reaction of two uncharged molecules in the gas. The first is a precursor for atomic layer or chemical vapour deposition, a fragment of one or the product of its earlier exchanges, and the other a co-reactant, etchant, by-product or radical that it may meet. Such reactions run where doses overlap, and are only analogues of those on a surface. The reaction was listed by rule, so the same pair may react faster in another way, and its molecules may never have been made. Each is taken as a monomer, though some, such as BH3 and many of Al's, dimerise. Formulas show which atoms are joined, and no multiple bonds.", "method": {"program": "PySCF 2.15.1, in Gaussian basis sets with density fitting. Elements beyond Kr have scalar-relativistic core potentials, and lighter ones no relativity.", "search": "The learned potential OrbMol-v2 searched each molecule's shapes, conformers and spins. It sought the path from random guesses with the bonds half made, and by drawing the free molecules together, and followed each saddle down on both sides. Isomers of one complex are taken to interconvert freely.", "structures": "The lowest few forms of each molecule and the lowest path's saddles were relaxed in ωB97X-D3(BJ), in def2-TZVP with def2-SVP on C and H. So were that path's intermediates, and the reactants' complex and the deepest one where the potential binds them by over 34 kJ/mol, in one whole spin. That functional also gave the harmonic vibrations (by finite differences), the dipoles, the Mayer bond orders and the Hirshfeld charges, whose free atoms are spherical, spin-restricted Hartree–Fock ones.", "energies": "Single points on those structures in def2-TZVPD, with no counterpoise correction. ωB97M-V is the main method, and each molecule has the spin that is lowest in it. Open shells are unrestricted, and so is a singlet saddle, pair's complex or molecule with a partly filled d shell, where ωB97X-D3(BJ) finds that lower. Those states were tested for stability only in that functional, from which the others start. The d⁰ molecules of Cr, Ru and Os were tested too, unless a doubt says otherwise, but are taken as open shells only where all four functionals prefer that by 8 kJ/mol or more, since exact exchange favours it. Other singlet molecules are restricted and untested. r²SCAN has no exact exchange, and usually puts barriers too low. Spin–orbit coupling is left out, but for the levels of free O, OH and halogen atoms, which are from separate first-order PBE0 runs in our DFT code.", "CCSD(T)": "On restricted Hartree–Fock orbitals with a frozen core, in def2-TZVPP, plus MP2's change on going to def2-QZVPP. It isn't extrapolated to a complete basis. Transition metals' outer s and p shells, and the d shells of Ga to Br and In to I, are correlated in these valence bases with no counterpoise correction, which overbinds their saddles and complexes (by up to 26 kJ/mol, or 39%, in a few tests in MP2).", "thermal_terms": "Ideal gases at 1 bar, of rigid rotors with unscaled harmonic vibrations, each in one conformer. The entropy of modes under about 100 cm⁻¹ is damped by Grimme's formula. All the methods share these terms."}, "known_errors": ["Against measurements on small molecules, ωB97M-V missed three of our five marks. Its reaction enthalpies are off by 7 kJ/mol on average (8%) in 27 cases with no transition metal, which passed, and by 20 (24%) in 14 with one, which missed. Its 16 rates of abstraction are off threefold on average, which passed. Its 12 other rates are off twentyfold, and their changes between like cases by 106%, which missed. The worst are its only two of transition metals: Ti(NMe2)4 with NH3 is ten million times too slow, for no known reason, and Fe(CO)4 with H2, which changes spin, 20,000 times too fast. Its 20 activation energies are off by 7 kJ/mol (42%), which missed. In that order CCSD(T), which lacks that Ti case, is off by 6%, 16%, elevenfold, eightfold and 21%. Four more cases have no calculated rate. Nearly all the rates are of silanes and germanes, and none is of Mo, W, Ru, Rh or Ir, nor of an exchange between centres, a silylation, an addition to an oxo or a transfer of O.", "In 47 random cases with a rate, most of them small, a separate search from other random starts gave one over ten times higher in 1 (2%), by 300,000 times, and over ten times lower in 2.", "DFT refines only the potential's lowest saddle for a stage, unless that fails. "], "molecules": {"CrO2Cl2": {"spin": "singlet", "charges_e": ["Cr +0.70"], "dipole_D": 0.34, "symmetry_number": 2}, "CH3OH": {"spin": "singlet", "reacting_bonds": ["H–C 1.10 Å, order 0.99"], "dipole_D": 1.78, "symmetry_number": 1}, "Cr(OHCH2O)(OH)Cl2": {"spin": "triplet", "reacting_bonds": ["H–O 0.97 Å, order 0.92", "C–O 1.40 Å, order 0.94"], "charges_e": ["Cr +0.61", "C +0.09"], "dipole_D": 4.2, "symmetry_number": 1}}, "the_parted_bond_in_the_product": "H–C 4.14 Å, order 0.00", "reaction_enthalpy_at_298_K_kJ_mol": {"ωB97M-V": -251.8, "PW6B95-D3(BJ)": -233.0, "PBE0-D3(BJ)": -232.7, "r²SCAN-D4": -147.8, "CCSD(T)": -163.6, "range": "104.0 kJ/mol, 51% of their mean size", "signs": "agree"}, "of_which_zero_point_kJ_mol": 9.0, "reaction_entropy_at_298_K_J_mol_K": -153.8, "ωB97M-V_reaction_free_energy_at_1_bar_kJ_mol": {"100 °C": -194.2, "200 °C": -178.7, "300 °C": -163.4, "400 °C": -148.4}, "paths": [{"whole_spin": "singlet", "tries": 264, "path": "None was found, which doesn't show that the reaction is slow."}, {"whole_spin": "triplet", "tries": 288, "path": "None was found, which doesn't show that the reaction is slow."}], "run_times": ["search over shapes, conformers and spins, with the learned potential OrbMol-v2, 3 runs (5 to 11 atoms): 12 to 77 s each on 4 vCPUs (AMD EPYC).", "ωB97X-D3(BJ) relaxations and vibrations, and single points in four functionals, in PySCF, 2 runs (5 atoms): 191 to 1,545 s each on 8 vCPUs (AMD EPYC, Intel Xeon).", "ωB97X-D3(BJ) relaxations and vibrations, and single points in four functionals, in PySCF (6 atoms): 31 s on 4 vCPUs (AMD EPYC).", "ωB97X-D3(BJ) relaxations and vibrations, and single points in four functionals, in PySCF (11 atoms): 2,961 s on 16 vCPUs (AMD EPYC).", "search for a reaction's path, with the learned potential OrbMol-v2, 4 runs (11 atoms): 288 to 718 s each on 16 vCPUs (AMD EPYC).", "CCSD(T) in a triple-zeta basis, and MP2 in that and a quadruple-zeta one, in PySCF (5 atoms): 278 s on 8 vCPUs (AMD EPYC).", "CCSD(T) in a triple-zeta basis, and MP2 in that and a quadruple-zeta one, in PySCF (6 atoms): 21 s on 4 vCPUs (AMD EPYC).", "CCSD(T) in a triple-zeta basis, and MP2 in that and a quadruple-zeta one, in PySCF (11 atoms): 14,939 s on 32 vCPUs (AMD EPYC)."]}